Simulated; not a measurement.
{"material": "I4/mmm Bi₂O₂Se(101) on C2/m HgCdO₂(010)", "family": "junctions of semiconductors and insulators", "design": {"substrate": "HgCdO2", "film": "Bi2O2Se", "fit": 1}, "method": "One abrupt interface between two stoichiometric slabs in vacuum, at 0 K, with the film strained to the substrate. Indices are on the axes of each space group's standard setting. Each crystal was relaxed beforehand in r²SCAN+rVV10 in VASP. The learned potential PET-MAD ranked its faces and endings, and with D3 chose the arrangement, and but for magnetic metals and some other magnets set the film's thinning and inner displacements and each slab's far face, which DFT holds as they are. r²SCAN+rVV10 in our DFT code (PAW, 480 eV, dipole correction) relaxed up to 6 Å on each side of the interface, and the same atoms of each slab alone, for up to three pairs of endings. The values are those of the pair with the highest work of separation less the cost of its two cuts, which is the potential's. Band edges are those of the unstrained bulk crystals in HSE06, plus any spin–orbit shift, lined up by the atoms' potentials in each slab's middle, and followed to the interface along any field there. The spin–orbit shifts of Bi₂O₂Se are HSE06's own, on that build. They're how far the whole zone's edges move, against the mean potential, when the coupling is turned on. The spin–orbit shifts of HgCdO₂ are from r²SCAN in VASP.", "check_against_measurements": {"summary": "The valence offsets were compared with published measurements on 103 pairs, whatever face was measured, and the conduction offsets on 40, many of them derived from measured gaps. They were 0.91 and 0.93 eV off (root mean square). Half of the valence offsets were within 0.38 eV, but 19 missed by over 1 eV, and the worst by 3.9 eV. Sorted afterwards, those with a face that is said to be made neutral by a partly filled plane, or with a warning of a field, did no better than predicting no change, and those with a gap of over 6 eV were about 1.2 eV off. The work and the dipole are unchecked. About a fifth of the library was added after this comparison: most of its magnets, ordered alloys and semimetals, every crystal of over 24 atoms, and those with Pr, Nd or a noble gas.", "properties": {"valence offset": {"bar": "missed, with a mean error in a change of 0.92 eV, against a bar of 0.35 and 1.76 for predicting no change", "least_change_taken_as_resolved": "0.95 eV"}, "conduction offset": {"bar": "missed, with a mean error in a change of 0.70 eV, against a bar of 0.35 and 1.42 for predicting no change", "least_change_taken_as_resolved": "0.95 eV"}}}, "known_limit": "Our DFT code often warns that a k-mesh, which is shifted off Γ, lacks the crystal's symmetry. For 107 bulk crystals with that warning, the HSE06 gaps were within 0.1 eV of VASP's. Its effect on the slabs is untested.", "warnings": ["Nothing tests how far the two crystals would react in time, or whether this interface could be grown. Other faces, endings or oxygen contents can give very different values."], "caution": "Some of these results are doubtful; see the notes after them.", "substrate": {"formula": "HgCdO2", "space_group": "C2/m", "lattice_lengths_A": [6.019, 3.463, 6.466], "face": "(010)", "cells_in_the_ending": 1, "outer_planes_before_relaxing": "HgCdO₂, HgCdO₂ at 1.7 Å", "on_the_relaxed_bare_face": "each element's outermost atom lies at a depth of 0.0 Å for Hg, 0.0 Å for O and 0.2 Å for Cd", "hse06_gap_eV": 1.85, "r2scan_rvv10_gap_without_spin_orbit_coupling_eV": 0.79, "spin_orbit_coupling_included": true, "bare_ionisation_energy_eV": 6.02, "bare_electron_affinity_eV": 4.16}, "film": {"formula": "Bi2O2Se", "space_group": "I4/mmm", "lattice_lengths_A": [3.884, 3.884, 12.224], "face": "(101)", "cells_in_the_ending": 1, "outer_planes_before_relaxing": "Bi, O at 0.4 Å, Se at 1.3 Å, O at 2.2 Å", "on_the_relaxed_bare_face": "each element's outermost atom lies at a depth of 0.0 Å for Bi, 0.2 Å for O and 1.0 Å for Se", "note": "The lattice lengths are the unstrained crystal's, and the bare levels the strained film's.", "hse06_gap_eV": 0.86, "r2scan_rvv10_gap_without_spin_orbit_coupling_eV": 0.85, "spin_orbit_coupling_included": true, "bare_ionisation_energy_eV": 4.72, "bare_electron_affinity_eV": 3.86}, "fit": "3 cells of Bi₂O₂Se(101) on 2 of HgCdO₂(010), with [1-1-1] along [001], in 75.4 Å² and 194 atoms; the film is strained by +4.6% and −3.6% in the plane and −0.4% along its normal", "values": {"valence_offset_eV": 1.29, "conduction_offset_eV": 0.29, "work_of_separation_J_per_m2": 0.81, "shortest_distance_across_A": 2.22, "interface_dipole_eV": -0.01, "alignment": "staggered (type II), with the lower conduction edge in HgCdO₂ and the higher valence edge in Bi₂O₂Se"}, "standard_errors": {"valence_offset_eV": 0.2, "conduction_offset_eV": 0.2, "interface_dipole_eV": 0.2}, "definitions": {"valence_offset_eV": "The film's valence edge less the substrate's.", "conduction_offset_eV": "The film's conduction edge less the substrate's.", "work_of_separation_J_per_m2": "The energy to part the interface into two relaxed slabs, with the film still strained.", "shortest_distance_across_A": "The shortest distance between an atom of the substrate and one of the film.", "interface_dipole_eV": "How far joining raises the film's levels against the substrate's, from where a common vacuum level puts them.", "standard_errors": "Rough allowances for tied endings, a field in a slab, charge in r²SCAN's bands or a semimetal's gap on the k-mesh. They aren't statistical, and leave out the method's own error."}, "search": ["the learned potential PET-MAD, with D3's dispersion, relaxed 32 placings, and has a work of separation of 0.86 J/m² for this one", "HgCdO₂ ends, before relaxing and in one cell of its face, in HgCdO₂, HgCdO₂ at 1.7 Å", "Bi₂O₂Se ends, before relaxing and in one cell of its face, in Bi, O at 0.4 Å, Se at 1.3 Å, O at 2.2 Å"], "other_endings": [], "bonding": "shortest distance across 2.22 Å (O–Cd, the film's atom first); contacts within 1.17 times their covalent radii and 0.7 Å of both atoms' shortest: O–Cd 1.3 per nm² at 2.22 Å, Bi–O 2.7 per nm² at 2.29–2.41 Å, Se–Cd 1.3 per nm² at 2.74 Å, Bi–Hg 1.3 per nm² at 3.12 Å, Bi–Cd 1.3 per nm² at 3.37 Å", "structure": {"cell_A": [[1.615, 6.261, 0.0], [-12.037, 0.0, 0.0], [0.0, 0.0, 57.6]], "symbols": "Hg Cd O O Hg Cd O O Hg Cd O O Hg Cd O O Hg Cd O O Hg Cd O O Hg Cd O O Hg Cd O O Hg Cd O O Hg Cd O O Hg Cd O O Hg Cd O O Hg Cd O O Hg Cd O O Hg Cd O O Hg Cd O O Hg Cd O O Hg Cd O O Hg Cd O O Hg Cd O O Hg Cd O O Hg Cd O O Hg Cd O O Hg Cd O O Hg Cd O O Hg Cd O O Bi O Se O Bi Bi O Se O Bi Bi O Se O Bi Bi O Se O Bi Bi O Se O Bi Bi O Se O Bi Bi O Se O Bi Bi O Se O Bi Bi O Se O Bi Bi O Se O Bi Bi O Se O Bi Bi O Se O Bi Bi O Se O Bi Bi O Se O Bi Bi O Se O Bi Bi O Se O Bi Bi O Se O Bi Bi O Se O Bi", "substrate_atoms": 104, "positions_from_the_learned_potential_A": [[-4.4, 6.23, 7.13], [-2.2, 3.11, 7.31], [-3.99, 4.29, 7.13], [-0.41, 1.91, 7.16], [-1.39, 6.25, 8.87], [-5.21, 3.11, 8.73], [-1.12, 4.3, 8.87], [-3.28, 1.93, 8.89], [-4.4, 6.26, 10.55], [-2.2, 3.13, 10.57], [-4.2, 4.29, 10.53], [-0.2, 1.96, 10.54], [-3.01, 0.0, 12.27], [-5.21, 3.13, 12.27], [-1.2, 4.28, 12.27], [-3.21, 1.98, 12.27], [-6.02, 0.0, 14.0], [-2.2, 3.13, 14.0], [-4.21, 4.28, 14.0], [-0.2, 1.98, 14.0], [-3.01, 0.0, 15.73], [-5.21, 3.13, 15.73], [-1.2, 4.28, 15.73], [-3.21, 1.98, 15.73], [-6.02, 0.0, 17.46], [-2.2, 3.13, 17.46], [-4.21, 4.28, 17.46], [-0.2, 1.98, 17.46], [-3.01, 0.0, 19.19], [-5.21, 3.13, 19.19], [-1.2, 4.28, 19.19], [-3.21, 1.98, 19.19], [-6.02, 0.0, 20.92], [-2.2, 3.13, 20.92], [-4.21, 4.28, 20.92], [-0.2, 1.98, 20.92], [-3.01, 0.0, 22.66], [-5.21, 3.13, 22.66], [-1.2, 4.28, 22.66], [-3.21, 1.98, 22.66], [-4.4, 6.24, 24.37], [-2.18, 3.15, 24.37], [-4.18, 4.29, 24.38], [-0.2, 1.98, 24.36], [-3.0, 0.14, 26.14], [-5.21, 3.1, 26.04], [-1.16, 4.44, 26.15], [-3.2, 2.09, 26.17], [-4.45, 6.16, 28.07], [-2.17, 3.35, 27.79], [-4.33, 4.16, 27.89], [-0.43, 2.0, 27.56], [-10.42, 6.23, 7.13], [-8.22, 3.11, 7.31], [-10.01, 4.29, 7.13], [-6.43, 1.91, 7.16], [-7.41, 6.25, 8.87], [-11.23, 3.11, 8.73], [-7.13, 4.3, 8.87], [-9.3, 1.93, 8.89], [-10.42, 6.26, 10.55], [-8.22, 3.13, 10.57], [-10.22, 4.29, 10.53], [-6.22, 1.96, 10.54], [-9.03, 0.0, 12.27], [-11.23, 3.13, 12.27], [-7.22, 4.28, 12.27], [-9.22, 1.98, 12.27], [0.0, 0.0, 14.0], [-8.22, 3.13, 14.0], [-10.23, 4.28, 14.0], [-6.22, 1.98, 14.0], [-9.03, 0.0, 15.73], [-11.23, 3.13, 15.73], [-7.22, 4.28, 15.73], [-9.22, 1.98, 15.73], [-12.04, 0.0, 17.46], [-8.22, 3.13, 17.46], [-10.23, 4.28, 17.46], [-6.22, 1.98, 17.46], [-9.03, 0.0, 19.19], [-11.23, 3.13, 19.19], [-7.22, 4.28, 19.19], [-9.22, 1.98, 19.19], [0.0, 0.0, 20.92], [-8.22, 3.13, 20.92], [-10.23, 4.28, 20.92], [-6.22, 1.98, 20.92], [-9.03, 0.0, 22.66], [-11.23, 3.13, 22.66], [-7.22, 4.28, 22.66], [-9.22, 1.98, 22.66], [-0.0, 0.02, 24.32], [-8.24, 3.1, 24.35], [-10.22, 4.3, 24.4], [-6.24, 1.94, 24.38], [-7.44, 6.09, 26.1], [0.82, 3.18, 26.12], [-7.21, 4.14, 26.13], [-9.31, 1.8, 26.07], [0.02, 0.09, 27.44], [-8.23, 2.81, 27.67], [-9.88, 4.42, 27.67], [-6.18, 1.91, 27.89], [-2.05, 4.44, 50.47], [-5.0, 0.37, 50.3], [-1.72, 1.94, 49.4], [-1.82, 5.28, 48.5], [-4.5, 1.01, 48.29], [-2.6, 3.72, 46.88], [-3.82, 5.89, 46.62], [-2.1, 0.99, 45.7], [-2.3, 4.43, 44.78], [-5.09, 0.22, 44.43], [-3.23, 2.93, 43.29], [-4.39, 4.96, 42.94], [-2.71, 0.03, 42.01], [-2.91, 3.48, 41.09], [-4.09, 5.52, 40.74], [-3.84, 1.98, 39.6], [-1.53, 1.91, 39.25], [-1.71, 5.34, 38.32], [-3.53, 2.52, 37.4], [-4.71, 4.56, 37.06], [-4.46, 1.02, 35.92], [-2.15, 0.96, 35.57], [-2.32, 4.41, 34.67], [-4.11, 1.63, 33.71], [-1.73, 1.58, 33.48], [-4.97, 0.26, 32.07], [-2.63, 0.13, 31.93], [-2.55, 3.57, 30.54], [-4.46, 0.93, 30.05], [-2.05, 0.76, 29.96], [-7.14, 0.27, 50.47], [-8.48, 2.46, 50.3], [-5.2, 4.02, 49.4], [-6.91, 1.1, 48.5], [-7.98, 3.1, 48.29], [-6.08, 5.81, 46.88], [-8.91, 1.72, 46.62], [-5.57, 3.08, 45.7], [-7.39, 0.26, 44.78], [-8.57, 2.3, 44.43], [-6.7, 5.02, 43.29], [-9.48, 0.78, 42.94], [-6.19, 2.12, 42.01], [-6.39, 5.56, 41.09], [-9.18, 1.35, 40.74], [-7.32, 4.06, 39.6], [-5.01, 4.0, 39.25], [-6.8, 1.16, 38.32], [-7.0, 4.61, 37.4], [-9.8, 0.39, 37.06], [-7.93, 3.11, 35.92], [-5.62, 3.04, 35.57], [-7.4, 0.23, 34.71], [-7.55, 3.71, 33.78], [-5.33, 3.72, 33.45], [-8.35, 2.13, 31.92], [-6.13, 2.22, 31.9], [-6.26, 5.72, 30.87], [-8.26, 2.98, 29.91], [-5.3, 3.0, 29.67], [-10.61, 2.36, 50.47], [0.09, 4.55, 50.3], [-8.67, 6.11, 49.4], [-10.38, 3.19, 48.5], [0.59, 5.19, 48.29], [-11.17, 1.63, 46.88], [-0.35, 3.8, 46.62], [-9.05, 5.17, 45.7], [-10.86, 2.35, 44.78], [-0.0, 4.39, 44.43], [-11.79, 0.85, 43.29], [-0.92, 2.87, 42.94], [-9.66, 4.21, 42.01], [-11.48, 1.39, 41.09], [-0.62, 3.43, 40.74], [1.25, 6.15, 39.6], [-8.48, 6.09, 39.25], [-10.28, 3.25, 38.32], [-0.06, 0.43, 37.4], [-1.23, 2.48, 37.06], [0.63, 5.19, 35.92], [-9.09, 5.13, 35.57], [-10.9, 2.32, 34.73], [1.01, 5.81, 33.79], [-8.72, 5.77, 33.46], [0.17, 4.25, 32.16], [-9.59, 4.25, 32.0], [-11.55, 1.47, 31.11], [0.61, 4.97, 30.18], [-9.2, 4.98, 29.94]], "relaxed_positions_A": [[-4.4, 6.23, 7.13], [-2.2, 3.11, 7.31], [-3.99, 4.29, 7.13], [-0.41, 1.91, 7.16], [-1.39, 6.25, 8.87], [-5.21, 3.11, 8.73], [-1.12, 4.3, 8.87], [-3.28, 1.93, 8.89], [-4.4, 6.26, 10.55], [-2.2, 3.13, 10.57], [-4.2, 4.29, 10.53], [-0.2, 1.96, 10.54], [-3.01, 0.0, 12.27], [-5.21, 3.13, 12.27], [-1.2, 4.28, 12.27], [-3.21, 1.98, 12.27], [-6.02, 0.0, 14.0], [-2.2, 3.13, 14.0], [-4.21, 4.28, 14.0], [-0.2, 1.98, 14.0], [-3.01, 0.0, 15.73], [-5.21, 3.13, 15.73], [-1.2, 4.28, 15.73], [-3.21, 1.98, 15.73], [-6.02, 0.0, 17.46], [-2.2, 3.13, 17.46], [-4.21, 4.28, 17.46], [-0.2, 1.98, 17.46], [-3.01, 0.0, 19.19], [-5.21, 3.13, 19.19], [-1.2, 4.28, 19.19], [-3.21, 1.98, 19.19], [-6.02, 0.0, 20.92], [-2.2, 3.13, 20.92], [-4.21, 4.28, 20.92], [-0.2, 1.98, 20.92], [-3.01, 0.0, 22.66], [-5.21, 3.13, 22.66], [-1.2, 4.28, 22.66], [-3.21, 1.98, 22.66], [-4.41, 6.24, 24.38], [-2.17, 3.15, 24.39], [-4.19, 4.28, 24.37], [-0.19, 1.98, 24.34], [-3.01, 0.12, 26.14], [-5.21, 3.08, 26.05], [-1.18, 4.42, 26.13], [-3.2, 2.08, 26.15], [-4.47, 6.14, 28.04], [-2.18, 3.35, 27.81], [-4.33, 4.14, 27.85], [-0.44, 1.99, 27.52], [-10.42, 6.23, 7.13], [-8.22, 3.11, 7.31], [-10.01, 4.29, 7.13], [-6.43, 1.91, 7.16], [-7.41, 6.25, 8.87], [-11.23, 3.11, 8.73], [-7.13, 4.3, 8.87], [-9.3, 1.93, 8.89], [-10.42, 6.26, 10.55], [-8.22, 3.13, 10.57], [-10.22, 4.29, 10.53], [-6.22, 1.96, 10.54], [-9.03, 0.0, 12.27], [-11.23, 3.13, 12.27], [-7.22, 4.28, 12.27], [-9.22, 1.98, 12.27], [0.0, 0.0, 14.0], [-8.22, 3.13, 14.0], [-10.23, 4.28, 14.0], [-6.22, 1.98, 14.0], [-9.03, 0.0, 15.73], [-11.23, 3.13, 15.73], [-7.22, 4.28, 15.73], [-9.22, 1.98, 15.73], [-12.04, 0.0, 17.46], [-8.22, 3.13, 17.46], [-10.23, 4.28, 17.46], [-6.22, 1.98, 17.46], [-9.03, 0.0, 19.19], [-11.23, 3.13, 19.19], [-7.22, 4.28, 19.19], [-9.22, 1.98, 19.19], [0.0, 0.0, 20.92], [-8.22, 3.13, 20.92], [-10.23, 4.28, 20.92], [-6.22, 1.98, 20.92], [-9.03, 0.0, 22.66], [-11.23, 3.13, 22.66], [-7.22, 4.28, 22.66], [-9.22, 1.98, 22.66], [0.0, 0.01, 24.31], [-8.24, 3.09, 24.36], [-10.22, 4.3, 24.37], [-6.24, 1.94, 24.36], [-7.44, 6.09, 26.11], [0.82, 3.18, 26.13], [-7.21, 4.13, 26.12], [-9.3, 1.8, 26.07], [0.02, 0.08, 27.41], [-8.24, 2.81, 27.69], [-9.9, 4.4, 27.61], [-6.19, 1.88, 27.85], [-2.04, 4.47, 50.48], [-4.99, 0.39, 50.3], [-1.72, 1.96, 49.41], [-1.81, 5.3, 48.5], [-4.49, 1.03, 48.3], [-2.59, 3.74, 46.89], [-3.81, 5.91, 46.62], [-2.09, 1.01, 45.7], [-2.29, 4.46, 44.78], [-5.08, 0.24, 44.43], [-3.22, 2.96, 43.29], [-4.38, 4.98, 42.94], [-2.71, 0.06, 42.02], [-2.91, 3.5, 41.09], [-4.08, 5.54, 40.75], [-3.84, 2.0, 39.61], [-1.52, 1.94, 39.26], [-1.71, 5.36, 38.33], [-3.52, 2.54, 37.41], [-4.7, 4.59, 37.06], [-4.45, 1.04, 35.92], [-2.14, 0.98, 35.57], [-2.32, 4.43, 34.65], [-4.1, 1.64, 33.69], [-1.73, 1.59, 33.5], [-4.95, 0.26, 32.08], [-2.64, 0.14, 31.91], [-2.57, 3.59, 30.51], [-4.48, 0.93, 30.03], [-2.03, 0.75, 29.96], [-7.13, 0.29, 50.48], [-8.47, 2.48, 50.3], [-5.19, 4.05, 49.41], [-6.9, 1.12, 48.5], [-7.97, 3.12, 48.3], [-6.07, 5.83, 46.89], [-8.9, 1.74, 46.62], [-5.57, 3.1, 45.7], [-7.38, 0.28, 44.78], [-8.56, 2.33, 44.43], [-6.7, 5.04, 43.29], [-9.47, 0.81, 42.94], [-6.18, 2.14, 42.02], [-6.38, 5.59, 41.09], [-9.17, 1.37, 40.75], [-7.31, 4.09, 39.61], [-5.0, 4.02, 39.26], [-6.8, 1.19, 38.33], [-7.0, 4.63, 37.41], [-9.79, 0.41, 37.06], [-7.93, 3.13, 35.92], [-5.61, 3.07, 35.57], [-7.38, 0.27, 34.65], [-7.53, 3.74, 33.77], [-5.32, 3.74, 33.48], [-8.32, 2.11, 31.92], [-6.12, 2.23, 31.89], [-6.28, 5.78, 30.75], [-8.23, 2.99, 29.91], [-5.33, 2.95, 29.69], [-10.61, 2.38, 50.48], [0.1, 4.57, 50.3], [-8.66, 6.13, 49.41], [-10.37, 3.21, 48.5], [0.59, 5.21, 48.3], [-11.16, 1.66, 46.89], [-0.34, 3.82, 46.62], [-9.04, 5.19, 45.7], [-10.85, 2.37, 44.78], [0.01, 4.41, 44.43], [-11.78, 0.87, 43.29], [-0.91, 2.89, 42.94], [-9.65, 4.23, 42.02], [-11.47, 1.41, 41.09], [-0.61, 3.46, 40.75], [1.25, 6.17, 39.61], [-8.47, 6.11, 39.26], [-10.27, 3.27, 38.33], [-0.05, 0.45, 37.41], [-1.22, 2.5, 37.06], [0.64, 5.22, 35.92], [-9.09, 5.15, 35.57], [-10.91, 2.34, 34.71], [1.01, 5.82, 33.77], [-8.72, 5.77, 33.48], [0.19, 4.26, 32.15], [-9.59, 4.27, 31.99], [-11.53, 1.48, 31.03], [0.6, 4.97, 30.15], [-9.19, 4.99, 29.96]], "largest_force_eV_per_A": 0.032}, "notes_on_the_results": {"warnings": ["In r²SCAN's narrower gaps the two crystals' bands overlap, so charge that passes between them may make the offsets too small.", "The comparison with measurements had no search of the whole zone, and took every spin–orbit shift from r²SCAN, so it doesn't test how the edges of Bi₂O₂Se are found here."]}, "run_times": ["structure search with the learned potential PET-MAD and D3 (194 atoms): 315 s on 16 vCPUs (AMD EPYC).", "r²SCAN+rVV10 potentials and edges of a bulk crystal in our DFT code, 2 runs (4 to 5 atoms): 4 to 5 s each on 16 vCPUs (AMD EPYC).", "HSE06 band edges of a bulk crystal in our DFT code, 2 runs (4 to 5 atoms): 6 s each on 16 vCPUs (AMD EPYC).", "r²SCAN+rVV10 relaxation of a slab in our DFT code, 3 runs (90 to 194 atoms): 120 to 840 s each on 16 vCPUs (AMD EPYC).", "r²SCAN+rVV10 single point of a slab in our DFT code, 3 runs (90 to 194 atoms): 49 to 281 s each on 16 vCPUs (AMD EPYC).", "HSE06 band edges of HgCdO₂, at listed points and over the zone, in our DFT code (4 atoms): 12 s on 16 vCPUs (AMD EPYC).", "HSE06 band edges of Bi₂O₂Se, at listed points and over the zone, in our DFT code (5 atoms): 14 s on 16 vCPUs (AMD EPYC).", "HSE06 band edges of Bi₂O₂Se over the zone, without and with spin–orbit coupling, each started from r²SCAN, in our DFT code (5 atoms): 34 s on 16 vCPUs (Intel Xeon)."]}